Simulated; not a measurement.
{"property": "ideal shear strength", "host": "InAs", "host_structure": "zinc-blende", "load": "shear on (0 0 1) along [1 1 0]", "series": ["Ideal strengths of zinc-blende InAs", "The ideal strength of zinc-blende crystals in shear on (0 0 1) along [1 1 0]"], "definition": "The crystal's (0 0 1) planes, whose normal is z, are sheared evenly towards [1 1 0], which is x, with its atoms and the other five stresses relaxed. The ideal strength is the first peak of the true stress against the engineering strain, along a path that keeps the cell's periodicity and the symmetry that the load leaves. It is an upper bound for a crystal with no defects, and real ones usually fail far below it.", "method": "r²SCAN, PBEsol and RPBE each relaxed the crystal and followed its own path, in VASP 6.6.1 (a patched build), in a cell of 2 atoms with 4,096 k-points and Gaussian smearing of 0.1 eV. All values are from plane waves to 600 eV and the PAW datasets In_d_GW and As_d. Stresses were corrected for the basis's Pulay stress. An optimiser of ours relaxed whatever the load's symmetry leaves free, until what was left should change the stress by about 1% or 0.02 GPa, though a point, even the peak, can be some 6% high where the crystal is about to give way. The highest point was then nudged, within that symmetry, and relaxed again more tightly. A fall of under 2% or 0.03 GPa isn't counted as a peak. The peak is the highest calculated point, so its strain can be off by half a step, and its stress can be about 2% low. HSE06 is a single point at r²SCAN's peak, on 125 k-points. Its stress is the slope of its energy along that path, with r²SCAN's change to the finer mesh added, so it only estimates its own peak. The runs had no spin, and at the highest stress a start from parallel moments found no lower state. r²SCAN's path was tested near its highest stress, and further back if it was unstable there. The test took the phonons by finite displacements (Phonopy), at the 8 wavevectors of a supercell of 16 atoms with 96 k-points, and long waves in every direction from the elastic constants under that stress. It misses instabilities at other wavevectors, and any that has healed by that strain. Wavevectors are in the conventional cell's reciprocal vectors. Gaps are those on the k-mesh. There is no spin–orbit coupling, zero-point motion or temperature.", "known_errors": "On the cases calculated so far, the main method missed its check against published measurements, most of them taken from abstracts or at second hand: a crystal's lowest limit in shear differed from the stress at an indenter's first pop-in by 38% (1.9 GPa) at the median of 22 crystals, and was the higher in 12, and the order was right in 83% of the pairs whose measurements differ by over 30%. In a sample of cases, a finer k-mesh with less smearing moved most peaks by under 1%, but several metals' by up to 7%. Where a curve pauses, the mesh can also decide whether that pause counts as the first peak, and so change the value severalfold. Single points in a second code, our DFT code, on the same structures gave most peak stresses within 2%, and all over 1 GPa within 6%. Where PBEsol's peak was estimated in the same way as HSE06's, as a test, it missed that functional's own by 1% at the median, but by over 10% in a few cases.", "peak_stress_GPa": {"r2SCAN": 7.97, "PBEsol": 6.89, "RPBE": 6.29, "HSE06": 8.25}, "agreement": "The methods span 1.96 GPa, or 27% of their mean size.", "strain_at_the_peak_percent": {"r2SCAN": 31.5, "PBEsol": 28.0, "RPBE": 30.0}, "how_the_path_ends": {"r2SCAN, PBEsol and RPBE": "The stress passes through a smooth peak."}, "earlier_instability": "In r²SCAN no tested phonon or long wave is clearly unstable at a strain of 28.0%, where the stress is 98% of its highest.", "peak_stress_over_modulus_under_this_load_r2SCAN": 0.207, "unstrained_crystal": {"space_group": "F-43m (216)", "conventional_cell_to_which_the_indices_refer": {"r2SCAN": {"a_ang": 6.11}, "PBEsol": {"a_ang": 6.086}, "RPBE": {"a_ang": 6.255}}, "modulus_under_this_load_from_the_elastic_constants_r2SCAN_GPa": 39, "the_same_from_a_parabola_through_the_path's_first_three_points_r2SCAN_GPa": 38, "structure_r2SCAN": {"cell_ang": [[2.16, 2.16, 3.055], [2.16, -2.16, 3.055], [4.32, 0.0, 0.0]], "atoms_ang": ["In 0.000 0.000 0.000", "As 2.160 0.000 1.528"]}}, "path_r2SCAN": {"columns": ["strain_percent", "stress_GPa", "energy_meV_per_atom", "volume_change_percent", "strain_along_z_percent", "the_In–As_bond_that_stretches_most_ang", "gap_eV"], "rows": ["0.0 | 0.0 | 0.0 | 0.0 | 0.0 | 2.646 | 0.0", "1.4 | 0.53 | 0.7 | 0.0 | 0.0 | 2.652 | 0.0", "3.5 | 1.34 | 4.1 | 0.0 | 0.1 | 2.662 | 0.0", "7.0 | 2.65 | 16.6 | 0.0 | 0.5 | 2.679 | 0.11", "10.5 | 3.87 | 37.1 | -0.1 | 1.0 | 2.698 | 0.15", "14.0 | 5.0 | 65.1 | -0.1 | 1.8 | 2.72 | 0.0", "17.5 | 5.97 | 99.8 | -0.2 | 2.6 | 2.744 | 0.0", "21.0 | 6.75 | 140.1 | -0.4 | 3.5 | 2.769 | 0.0", "24.5 | 7.38 | 184.9 | -0.7 | 4.3 | 2.797 | 0.0", "28.0 | 7.81 | 233.3 | -1.0 | 5.3 | 2.831 | 0.0", "31.5 | 7.97 | 283.3 | -1.3 | 6.4 | 2.872 | 0.0", "35.0 | 7.84 | 333.2 | -1.7 | 7.4 | 2.917 | 0.0", "38.5 | 2.28 | 393.9 | -7.7 | 14.2 | 2.91 | 0.0"]}, "tests_of_stability_r2SCAN": {"columns": ["strain_percent", "lowest_phonon", "stiffness_of_the_softest_long_wave_GPa"], "rows": ["28.0 | 0.61 THz at q = (0.5, 0.5, -0.5) | 4.7"]}, "path_PBEsol_strain_percent_and_stress_GPa": "0.0 0.0; 1.4 0.5; 3.5 1.24; 7.0 2.46; 10.5 3.57; 14.0 4.57; 17.5 5.42; 21.0 6.09; 24.5 6.62; 28.0 6.89; 31.5 6.83; 35.0 5.71", "path_RPBE_strain_percent_and_stress_GPa": "0.0 0.0; 1.4 0.45; 3.5 1.12; 7.0 2.2; 10.5 3.22; 14.0 4.13; 17.5 4.89; 21.0 5.47; 24.5 5.95; 28.0 6.25; 30.0 6.29; 31.5 6.26; 33.2 6.17; 35.0 5.67", "at_the_highest_stress_r2SCAN": {"space_group": "Cm (8)", "stresses_xx_yy_zz_yz_xz_xy_GPa_tension_positive": [-0.02, -0.02, 0.0, 0.0, 7.97, 0.0], "bonds_in_the_cell_with_their_lengths_unstrained_and_here_ang": ["1 In–As: 2.65 to 2.87", "2 In–As: 2.65 to 2.69", "1 In–As: 2.65 to 2.58"], "structure": {"cell_ang": [[2.986, 2.141, 3.249], [2.986, -2.141, 3.249], [4.047, 0.0, 0.0]], "atoms_ang": ["In 0.141 0.000 -0.097", "As 2.364 0.000 1.722"]}}, "gaps_there_on_HSE06's_mesh_eV": {"HSE06": 0.0, "r2SCAN": 0.0}, "run_times": ["r²SCAN relaxation of the crystal, in VASP (2 atoms): 173 s on 16 vCPUs (AMD EPYC).", "r²SCAN relaxations along the path, in VASP, 4 runs (2 atoms): 565 to 3,279 s each on 16 vCPUs (AMD EPYC).", "r²SCAN single point at the peak, and a trial of moments, in VASP (2 atoms): 1,534 s on 16 vCPUs (AMD EPYC).", "HSE06 single point at the peak, in VASP (2 atoms): 858 s on 32 vCPUs (Intel Xeon).", "r²SCAN single point at the peak, in VASP (2 atoms): 30 s on 16 vCPUs (AMD EPYC).", "r²SCAN phonons and stiffness of the unstrained crystal, in VASP (32 atoms): 4,674 s on 32 vCPUs (AMD EPYC).", "r²SCAN phonons and stiffness of the strained crystal, in VASP (16 atoms): 6,669 s on 32 vCPUs (AMD EPYC).", "PBEsol relaxation of the crystal, in VASP (2 atoms): 38 s on 16 vCPUs (AMD EPYC).", "PBEsol relaxations along the path, in VASP, 2 runs (2 atoms): 737 to 1,267 s each on 16 vCPUs (AMD EPYC).", "RPBE relaxation of the crystal, in VASP (2 atoms): 62 s on 16 vCPUs (AMD EPYC).", "RPBE relaxations along the path, in VASP, 2 runs (2 atoms): 696 to 1,216 s each on 16 vCPUs (AMD EPYC)."]}